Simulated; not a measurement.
{"series": "Adsorption of compounds of Al on Si(111), with one Cl on each top Si atom", "what_changes": "the ligands", "about": "These values are gathered from the members' own records, and the series may have further members that aren't given here. A pair of members is compared in the methods that have both. The methods disagree on it if two put it in opposite orders, each by more than any stated margin, and it's otherwise too close to tell if one is within that margin. Signs are counted likewise. A percentage is null where the mean size is within the margin. Agreement between methods doesn't show that they're right.", "quantities": [{"quantity": "adsorption energy, in eV", "methods_and_checks": ["Plane-wave PAW DFT, with one adsorbate in a periodic slab's cell. A learned potential proposed the poses, r²SCAN+rVV10 relaxed the best, and the other functionals took its lowest structure, which they relaxed again on metals and left as it was elsewhere, so another form may be lower in them. Each value is for the lowest structure found in which the adsorbate stays whole, counted from the clean slab and the free adsorbate, and is negative for binding. A member that reacted in every start, or in effect in its lowest structure, is missing. Reactions weren't searched for and no barrier was calculated, so a member with no remark on a lower product may be only metastable too. Members can also differ in their cell, as each one's coverage shows, and unlike surfaces in their slab's thickness and in how fully they're ended."], "members": [{"member": "AlCl3", "note": "0.9 per nm²; no bond to the surface; counted from the monomer, though its vapour can be largely dimers; its class is unchecked against measurements", "r²SCAN+rVV10": -0.36, "rev-vdW-DF2": -0.32, "RPBE-D3": -0.3, "HSE06-D3": -0.43, "ωB97M-V": -0.41}, {"member": "AlMe2Cl", "note": "0.9 per nm²; no bond to the surface; counted from the monomer, though its vapour can be largely dimers; its class is unchecked against measurements", "r²SCAN+rVV10": -0.38, "rev-vdW-DF2": -0.35, "RPBE-D3": -0.34, "HSE06-D3": -0.43, "ωB97M-V": -0.43}, {"member": "AlMe3", "note": "0.9 per nm²; no bond to the surface; counted from the monomer, though its vapour can be largely dimers; the search also met a lower product of a reaction, at -1.47 eV in r²SCAN+rVV10; its class is unchecked against measurements", "r²SCAN+rVV10": -0.38, "rev-vdW-DF2": -0.34, "RPBE-D3": -0.34, "HSE06-D3": -0.41, "ωB97M-V": -0.42}, {"member": "AlMe2(OiPr)", "note": "0.9 per nm²; no bond to the surface; counted from the monomer, though its vapour can be largely dimers; the search also met a lower product of a reaction, at -1.49 eV in r²SCAN+rVV10; its class is unchecked against measurements", "r²SCAN+rVV10": -0.49, "rev-vdW-DF2": -0.44, "RPBE-D3": -0.43, "HSE06-D3": -0.53, "ωB97M-V": -0.55}, {"member": "AlEt3", "note": "0.9 per nm²; no bond to the surface; counted from the monomer, though its vapour can be largely dimers; its class is unchecked against measurements", "r²SCAN+rVV10": -0.53, "rev-vdW-DF2": -0.5, "RPBE-D3": -0.47, "HSE06-D3": -0.58, "ωB97M-V": -0.6}], "agreement": {"margin": 0.05, "all methods": {"on_each_member's_sign": {"agree": 5, "disagree": 0}, "on_each_pair's_order": {"agree": 6, "disagree": 0, "too_close_to_tell": 4}}, "rev-vdW-DF2 against r²SCAN+rVV10": {"on_each_member's_sign": {"agree": 5, "disagree": 0}, "on_each_pair's_order": {"agree": 6, "disagree": 0, "too_close_to_tell": 4}, "mean_difference": 0.038, "mean_absolute_difference_as_percent_of_the_mean_size": 8.9, "mean_absolute_difference_in_changes_between_members_as_percent_of_their_mean_size": 11.1}, "RPBE-D3 against r²SCAN+rVV10": {"on_each_member's_sign": {"agree": 5, "disagree": 0}, "on_each_pair's_order": {"agree": 6, "disagree": 0, "too_close_to_tell": 4}, "mean_difference": 0.052, "mean_absolute_difference_as_percent_of_the_mean_size": 12.1, "mean_absolute_difference_in_changes_between_members_as_percent_of_their_mean_size": 13.3}, "HSE06-D3 against r²SCAN+rVV10": {"on_each_member's_sign": {"agree": 5, "disagree": 0}, "on_each_pair's_order": {"agree": 6, "disagree": 0, "too_close_to_tell": 4}, "mean_difference": -0.048, "mean_absolute_difference_as_percent_of_the_mean_size": 11.2, "mean_absolute_difference_in_changes_between_members_as_percent_of_their_mean_size": 20.0}, "ωB97M-V against r²SCAN+rVV10": {"on_each_member's_sign": {"agree": 5, "disagree": 0}, "on_each_pair's_order": {"agree": 6, "disagree": 0, "too_close_to_tell": 4}, "mean_difference": -0.054, "mean_absolute_difference_as_percent_of_the_mean_size": 12.6, "mean_absolute_difference_in_changes_between_members_as_percent_of_their_mean_size": 15.6}}}]}